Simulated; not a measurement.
{"formula": "K8P2Po", "space_group": "Immm", "property": "Bader charges", "method": {"name": "r²SCAN+rVV10, with Bader's analysis of the density", "program": "our DFT code", "known_error": "In our tests on over 100 crystals, our DFT code's and VASP's mean charges of an element differed by 0.01 e in the median, and by about 0.3 e at most, in perchlorates, where our DFT code's match a calculation with all the electrons."}, "notes": ["A Bader charge is not an oxidation state: in a salt it's usually smaller, and in an alloy it also counts how the atoms share the space.", "Our own script averages the atoms' charges, and gives any maximum of the density on a bond between two like atoms of a non-metal or metalloid to those atoms.", "The values leave out spin–orbit coupling.", "The remaining notes are on the crystal's structure and ground state.", "Nearly all the compounds of Po from which the hull is built are copies of like elements' compounds, so a missing competing phase is likelier than usual."], "caution": "The crystal's structure or ground state is in some doubt; see the notes after the results.", "values": {"mean_charges_e": {"K": 0.71, "P": -2.08, "Po": -1.53}, "mean_basin_volumes_Å3": {"K": 24.3, "P": 57.4, "Po": 68.9}}, "structure": {"cell": {"a": 5.444, "b": 8.374, "c": 16.658}, "sites": [["K", "4g", 0, 0.304, 0], ["K", "4i", 0, 0, 0.1691], ["K", "8l", 0, 0.2223, 0.3361], ["P", "4j", 0.5, 0, 0.3177], ["Po", "2b", 0, 0.5, 0.5]], "relaxed_in": "r²SCAN+rVV10", "starting_structure": "a guess, made by putting other elements into another crystal's structure, with its cell estimated from like compounds, by learned potentials and a fit to DFT's volumes"}, "ground_state": {"method": "r²SCAN+rVV10", "program": "our DFT code", "energy_above_hull_meV_per_atom": 9, "magnetic_order": "none"}, "notes_on_the_results": {"notes": ["The remaining notes are on the crystal's structure and ground state.", "Spin–orbit coupling narrows the gap in r²SCAN+rVV10 little, if at all. In our tests on such compounds of Pb, Bi or Po, that gap was typically 20 to 30% narrower than HSE06's, which may itself be too wide."]}, "run_times": {"this_property": ["Our DFT code, r²SCAN+rVV10 single point with Bader charges (11 atoms, 120 k-points): 59 s on 4 vCPUs (Intel Xeon)."]}}